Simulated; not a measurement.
{"formula": "La2Pd2Ge", "space_group": "Immm", "property": "Bader charges", "method": {"name": "r²SCAN, with Bader's analysis of the density", "program": "our DFT code", "known_error": "In our tests on over 100 crystals, our DFT code's and VASP's mean charges of an element differed by 0.01 e in the median, and by about 0.3 e at most, in perchlorates, where our DFT code's match a calculation with all the electrons."}, "notes": ["A Bader charge is not an oxidation state: in a salt it's usually smaller, and in an alloy it also counts how the atoms share the space.", "Our own script averages the atoms' charges, and gives any maximum of the density on a bond between two like atoms of a non-metal or metalloid to those atoms.", "Electrons between the atoms, as in an electride, count as an atom's unless the density has a maximum there."], "values": {"mean_charges_e": {"La": 1.41, "Pd": -0.95, "Ge": -0.93}, "mean_basin_volumes_Å3": {"La": 22.2, "Pd": 22.1, "Ge": 25.1}}, "structure": {"cell": {"a": 4.64, "b": 5.752, "c": 8.519}, "sites": [["La", "4i", 0, 0, 0.2985], ["Pd", "4g", 0, 0.2617, 0], ["Ge", "2b", 0, 0.5, 0.5]], "relaxed_in": "r²SCAN", "starting_structure": "a guess, made by putting other elements into a known structure and scaling its cell"}, "ground_state": {"method": "r²SCAN", "program": "our DFT code", "energy_above_hull_meV_per_atom": 38, "magnetic_order": "none"}, "run_times": {"this_property": ["Our DFT code, r²SCAN single point with Bader charges (5 atoms, 864 k-points): 26 s on 4 vCPUs (Intel Xeon)."]}}